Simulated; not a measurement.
{"formula": "Ca5MoN5", "space_group": "Pbcm", "property": "magnetic ground state among collinear orders", "method": {"name": "r²SCAN", "program": "dft", "known_error": "On insulators without a U in our tests, it told rightly whether a magnet has a net moment or is an antiferromagnet in 124 of 135, missed measured ordered moments by 0.4 μB on average, and gave an order to 9 of 22 that really have none. Its competing phases and elements may have used any of our builds. Put on one zero, their energies agreed within 0.13 meV per atom in nine of ten, but about one magnetic run in fifty ended in another state."}, "notes": ["The moments are spins alone, and a site's is that within a sphere whose radius is about 0.4 of its atom's shortest bond.", "A label such as Ca3 counts that element's sites, in the structure's order."], "caution": "Some of these results are doubtful; see the notes after them.", "values": {"magnetic_order": "antiferromagnetic", "kind_of_order_is_decided_in_this_method": true, "net_moment_μB_per_formula_unit": 0.0, "site_moments_μB": {"Ca3": [0.03, -0.03], "Ca4": [0.02, -0.02], "N1": [0.03, -0.03], "N2": [0.01, -0.01], "N3": [0.01, -0.01], "N4": [0.01, -0.01]}, "list_of_orders": [{"order": "the ground state's order (spins opposed in all of the Ca4–N2 pairs at 2.41 Å, all of the Ca3–N4 pairs at 2.57 Å, none at 2.61 Å, all of the Ca3–Ca3 pairs at 3.43 Å, none of the N1–N2 pairs at 3.49 Å, all of the Ca4–Ca4 pairs at 5.06 Å and all at 5.40 Å)", "energy_meV_per_magnetic_atom": -2.4}, {"order": "spins opposed in all of the Ca3–N4 pairs at 2.57 Å, none at 2.61 Å, all of the Ca3–Ca3 pairs at 3.43 Å, none of the Ca4–Ca4 pairs at 5.06 Å and none at 5.40 Å", "energy_meV_per_magnetic_atom": -2.4}, {"order": "spins opposed in half of the Ca3–Ca3 pairs at 3.43 Å and all of the N1–N2 pairs at 3.49 Å", "energy_meV_per_magnetic_atom": -2.2}, {"order": "parallel spins", "energy_meV_per_magnetic_atom": 0}]}, "structure": {"cell": {"a": 6.061, "b": 17.007, "c": 6.802}, "sites": [["Ca", "4c", 0.0259, 0.25, 0], ["Ca", "4d", 0.1909, 0.0856, 0.25], ["Ca", "4d", 0.4756, 0.7371, 0.25], ["Ca", "8e", 0.2739, 0.5754, 0.0063], ["Mo", "4d", 0.2888, 0.408, 0.25], ["N", "4d", -0.0267, 0.9651, 0.25], ["N", "4d", 0.1394, 0.6664, 0.25], ["N", "4d", 0.4999, 0.4873, 0.25], ["N", "8e", 0.3496, 0.1547, 0.5261]], "relaxed_in": "r²SCAN", "starting_structure": "a guess, made by putting other elements into another crystal's structure, and relaxing or resizing it with learned potentials"}, "ground_state": {"method": "r²SCAN", "program": "dft", "energy_above_hull_meV_per_atom": 8}, "notes_on_the_results": {"notes": ["By their coarse meshes of k-points, the list's energies can be several meV off.", "Spins are parallel out to 2.37 Å, and opposed in all of the Ca4–N2 pairs at 2.41 Å and in all of the Ca3–N4 pairs at 2.57 Å. Each spin is spread over several atoms or lies between them. The spin density's absolute value adds up to 0.89 μB per formula unit, and the moments within atomic spheres, without their signs, to 0.16. The state that counts as parallel spins has a net moment of 1.00 μB per formula unit.", "This is the lowest state found from 25 collinear starts. The list's distances and energies, per magnetic atom, are from rougher runs with fewer k-points, on the structure relaxed from parallel spins. With the full k-points, and relaxed only where that promised a gain, this state lies 2.4 meV per magnetic atom below parallel spins. Relaxing this order promised next to no gain, so its structure is the one to which the parallel start relaxed. Most of the moment lies outside the spheres of the atoms that count as magnetic, so these energies aren't couplings between those atoms' spins. The list leaves out the starts that lost their opposed spins, or that were compared only on other k-points, and some higher states. The atoms that count as magnetic here are 3/5 of the Ca and 4/5 of the N.", "Another opposed order of its spins, which wasn't relaxed, may lie as low, and would have somewhat different moments and bands."]}}